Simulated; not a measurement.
{"material": "P4/mmm PdHg(101) on Fm-3m HfO₂(111)", "family": "metals on semiconductors and insulators", "design": {"substrate": "HfO2 Fm-3m", "film": "PdHg", "fit": 1}, "method": "One abrupt interface between two stoichiometric slabs in vacuum, at 0 K, with the film strained to the substrate. Indices are on the axes of each space group's standard setting. Each crystal was relaxed beforehand in r²SCAN+rVV10 in VASP. The learned potential PET-MAD ranked its faces and endings, and with D3 chose the arrangement, and but for magnetic metals and some other magnets set the film's thinning and inner displacements and each slab's far face, which DFT holds as they are. r²SCAN+rVV10 in our DFT code (PAW, 480 eV, dipole correction) relaxed up to 6 Å on each side of the interface, and the same atoms of each slab alone, for up to three pairs of endings. The values are those of the pair with the highest work of separation less the cost of its two cuts, which is the potential's less what the bare slabs gain in DFT. Band edges are those of the unstrained bulk crystals in HSE06, plus any spin–orbit shift from r²SCAN in VASP, lined up by the atoms' potentials in each slab's middle, and followed to the interface along any field there.", "check_against_measurements": {"summary": "The barriers were compared with published measurements on 249 pairs, whatever face was measured and with a pair's two barriers related by its measured gap, and were 0.45 eV off for electrons and 0.53 for holes (root mean square), with the largest misses on wide gaps. Their differences between two substrates under one metal beat predicting none, though for electrons only narrowly without the gaps of over 5 eV, but those between two metals on one substrate didn't: they were 0.44 eV off against 0.38, though 70% of those measured at 0.2 eV or more had the right sign. The works were compared with those of 62 pairs, mostly from liquid drops on ceramics or glass and then raised by 28% (the median by which the solid metals' calculated surface energies exceed their liquids' measured surface tensions), and were 0.76 J/m² too high on average, most of all on nitrides, SiC and diamond, and their differences were worse than predicting none (1.04 against 0.54 J/m²). The dipole is unchecked. Where two metals' barriers were calculated to differ by 0.65 eV or more, the measured difference was typically a third of that, so a ranking of metals is the calculation's, and may not hold in real contacts. The 25 electron barriers that were calculated at 0.6 eV or less, with 1.5 eV or more for holes, were 0.5 eV too low on average. About a fifth of the library was added after this comparison: most of its magnets, ordered alloys and semimetals, every crystal of over 24 atoms, and those with Pr, Nd or a noble gas. Eleven electron barriers with those metals, seven of them Cr's, were then 0.77 eV off, or 0.43 without Cr on BN, which was 2.2 eV too low. Three more were stopped unfinished.", "properties": {"electron barrier": {"bar": "missed, with an error in a change of substrate of 0.63 eV, against a bar of 0.40 and 1.31 for predicting no change", "least_change_taken_as_resolved": "0.65 eV"}, "hole barrier": {"bar": "missed, with an error in a change of substrate of 0.80 eV, against a bar of 0.40 and 1.71 for predicting no change", "least_change_taken_as_resolved": "0.8 eV"}}, "failed": {"a barrier's change between two metals on one substrate": "an error of 0.44 eV, against a bar of 0.40 and 0.38 for predicting no change", "work of separation": "an error in a change of 1.04 J/m², against a bar of 0.45 and 0.54 for predicting no change"}}, "known_limit": "Against measurements of liquid metals on crystals with a gap, this method's works of separation did worse than predicting no change. They are those of ideal, clean faces, and can be many times the measured ones, above all on diamond, SiC and nitrides. Our DFT code often warns that a k-mesh, which is shifted off Γ, lacks the crystal's symmetry. For 107 bulk crystals with that warning, the HSE06 gaps were within 0.1 eV of VASP's. Its effect on the slabs is untested.", "warnings": ["Nothing tests how far the two crystals would react in time, or whether this interface could be grown. Other faces, endings or oxygen contents can give very different values."], "substrate": {"formula": "HfO2", "space_group": "Fm-3m", "lattice_lengths_A": [5.038, 5.038, 5.038], "face": "(111)", "cells_in_the_ending": 1, "outer_planes_before_relaxing": "O, Hf at 0.7 Å, O at 1.5 Å, O at 2.9 Å", "on_the_relaxed_bare_face": "each element's outermost atom lies at a depth of 0.0 Å for O and 0.8 Å for Hf", "hse06_gap_eV": 5.43, "r2scan_rvv10_gap_without_spin_orbit_coupling_eV": 4.29, "spin_orbit_coupling_included": true, "bare_ionisation_energy_eV": 7.87, "bare_electron_affinity_eV": 2.43}, "film": {"formula": "PdHg", "space_group": "P4/mmm", "lattice_lengths_A": [3.03, 3.03, 3.791], "face": "(101)", "cells_in_the_ending": 1, "outer_planes_before_relaxing": "PdHg, PdHg at 2.4 Å", "on_the_relaxed_bare_face": "each element's outermost atom lies at a depth of 0.0 Å for Hg and 0.3 Å for Pd", "note": "The lattice lengths are the unstrained crystal's, and the bare levels the strained film's.", "bare_work_function_eV": 4.71}, "fit": "6 cells of PdHg(101) on 8 of HfO₂(111), with [010] along [1-21], in 87.9 Å² and 228 atoms; the film is strained by +1.8% and −2.1% in the plane and +0.2% along its normal", "values": {"electron_barrier_eV": 1.71, "hole_barrier_eV": 3.72, "work_of_separation_J_per_m2": 0.62, "shortest_distance_across_A": 2.47, "interface_dipole_eV": 0.57}, "standard_errors": {}, "definitions": {"electron_barrier_eV": "The substrate's conduction edge less the Fermi level.", "hole_barrier_eV": "The Fermi level less the substrate's valence edge.", "work_of_separation_J_per_m2": "The energy to part the interface into two relaxed slabs, with the film still strained.", "shortest_distance_across_A": "The shortest distance between an atom of the substrate and one of the film.", "interface_dipole_eV": "How far joining raises the film's levels against the substrate's, from where a common vacuum level puts them."}, "search": ["the learned potential PET-MAD, with D3's dispersion, relaxed 32 placings, and has a work of separation of 0.76 J/m² for this one", "HfO₂ ends, before relaxing and in one cell of its face, in O, Hf at 0.7 Å, O at 1.5 Å, O at 2.9 Å", "PdHg ends, before relaxing and in one cell of its face, in PdHg, PdHg at 2.4 Å", "PdHg's (101) is (111) on the fcc-like axes that are often used for it"], "other_endings": [], "bonding": "shortest distance across 2.47 Å (Pd–O, the film's atom first); contacts within 1.17 times their covalent radii and 0.7 Å of both atoms' shortest: Hg–Hf 5.7 per nm² at 3.34–3.54 Å, Pd–Hf 2.3 per nm² at 3.53 Å", "structure": {"cell_A": [[0.0, 6.17, 0.0], [-14.249, 0.0, 0.0], [0.0, 0.0, 44.8]], "symbols": "O Hf O O Hf O O Hf O O Hf O O Hf O O Hf O O Hf O O Hf O O Hf O O Hf O O Hf O O Hf O O Hf O O Hf O O Hf O O Hf O O Hf O O Hf O O Hf O O Hf O O Hf O O Hf O O Hf O O Hf O O Hf O O Hf O O Hf O O Hf O O Hf O O Hf O O Hf O O Hf O O Hf O O Hf O O Hf O O Hf O O Hf O O Hf O O Hf O O Hf O O Hf O O Hf O O Hf O O Hf O O Hf O O Hf O O Hf O O Hf O O Hf O O Hf O O Hf O O Hf O O Hf O O Hf O O Hf O O Hf O Pd Hg Pd Hg Pd Hg Pd Hg Pd Hg Pd Hg Pd Hg Pd Hg Pd Hg Pd Hg Pd Hg Pd Hg Pd Hg Pd Hg Pd Hg Pd Hg Pd Hg Pd Hg Pd Hg Pd Hg Pd Hg Pd Hg Pd Hg Pd Hg Pd Hg Pd Hg Pd Hg Pd Hg Pd Hg Pd Hg", "substrate_atoms": 168, "positions_from_the_learned_potential_A": [[-10.69, 2.06, 6.88], [-10.69, 6.16, 7.68], [-8.9, 1.03, 8.41], [-10.69, 6.17, 9.81], [-8.91, 1.03, 10.55], [-10.69, 2.06, 11.28], [-8.91, 1.03, 12.75], [-10.69, 2.06, 13.47], [-10.69, 0.0, 14.2], [-10.69, 2.06, 15.66], [-10.69, 0.0, 16.38], [-8.91, 1.03, 17.11], [-10.69, 0.0, 18.56], [-8.91, 1.03, 19.29], [-10.69, 2.06, 20.02], [-8.91, 1.02, 21.5], [-10.69, 2.06, 22.18], [-10.68, 0.0, 22.98], [-10.68, 2.08, 24.37], [-10.69, 0.01, 25.08], [-8.9, 1.01, 25.85], [-12.47, 5.14, 6.88], [-12.47, 3.08, 7.68], [-10.69, 4.11, 8.41], [-12.47, 3.08, 9.81], [-10.69, 4.11, 10.55], [-12.47, 5.14, 11.28], [-10.69, 4.11, 12.75], [-12.47, 5.14, 13.47], [-12.47, 3.09, 14.2], [-12.47, 5.14, 15.66], [-12.47, 3.09, 16.38], [-10.69, 4.11, 17.11], [-12.47, 3.09, 18.56], [-10.69, 4.11, 19.29], [-12.47, 5.14, 20.02], [-10.69, 4.12, 21.5], [-12.47, 5.14, 22.18], [-12.48, 3.1, 22.98], [-12.48, 5.17, 24.39], [-12.46, 3.09, 25.08], [-10.73, 4.12, 25.93], [-7.12, 2.06, 6.88], [-7.13, 6.16, 7.68], [-5.34, 1.03, 8.41], [-7.12, 6.17, 9.81], [-5.35, 1.03, 10.55], [-7.12, 2.06, 11.28], [-5.34, 1.03, 12.75], [-7.12, 2.06, 13.47], [-7.12, 0.0, 14.2], [-7.12, 2.06, 15.66], [-7.12, 0.0, 16.38], [-5.34, 1.03, 17.11], [-7.12, 0.0, 18.56], [-5.34, 1.03, 19.29], [-7.12, 2.06, 20.02], [-5.34, 1.03, 21.5], [-7.13, 2.06, 22.18], [-7.13, 0.02, 22.98], [-7.13, 2.1, 24.38], [-7.12, 0.01, 25.09], [-5.36, 1.03, 25.87], [-8.9, 5.14, 6.88], [-8.91, 3.08, 7.68], [-7.12, 4.11, 8.41], [-8.91, 3.08, 9.81], [-7.13, 4.11, 10.55], [-8.91, 5.14, 11.28], [-7.12, 4.11, 12.75], [-8.91, 5.14, 13.47], [-8.91, 3.09, 14.2], [-8.91, 5.14, 15.66], [-8.91, 3.09, 16.38], [-7.12, 4.11, 17.11], [-8.91, 3.09, 18.56], [-7.12, 4.11, 19.29], [-8.91, 5.14, 20.02], [-7.12, 4.12, 21.51], [-8.91, 5.14, 22.19], [-8.91, 3.08, 22.94], [-8.9, 5.1, 24.4], [-8.91, 3.08, 25.04], [-7.1, 4.13, 25.96], [-3.56, 2.06, 6.88], [-3.57, 6.16, 7.68], [-1.78, 1.03, 8.41], [-3.56, 6.17, 9.81], [-1.79, 1.03, 10.55], [-3.56, 2.06, 11.28], [-1.78, 1.03, 12.75], [-3.56, 2.06, 13.47], [-3.56, 0.0, 14.2], [-3.56, 2.06, 15.66], [-3.56, 0.0, 16.38], [-1.78, 1.03, 17.11], [-3.56, 0.0, 18.56], [-1.78, 1.03, 19.29], [-3.56, 2.06, 20.02], [-1.78, 1.04, 21.51], [-3.56, 2.06, 22.19], [-3.57, 6.16, 22.95], [-3.56, 2.04, 24.37], [-3.57, 0.01, 25.06], [-1.81, 1.06, 25.97], [-5.34, 5.14, 6.88], [-5.35, 3.08, 7.68], [-3.56, 4.11, 8.41], [-5.34, 3.08, 9.81], [-3.57, 4.11, 10.55], [-5.34, 5.14, 11.28], [-3.56, 4.11, 12.75], [-5.34, 5.14, 13.47], [-5.34, 3.09, 14.2], [-5.34, 5.14, 15.66], [-5.34, 3.09, 16.38], [-3.56, 4.11, 17.11], [-5.34, 3.09, 18.56], [-3.56, 4.11, 19.29], [-5.34, 5.14, 20.02], [-3.56, 4.1, 21.5], [-5.35, 5.14, 22.19], [-5.34, 3.08, 22.96], [-5.35, 5.13, 24.38], [-5.34, 3.09, 25.06], [-3.54, 4.1, 25.86], [-14.25, 2.06, 6.88], [-0.0, 6.16, 7.68], [-12.47, 1.03, 8.41], [-14.25, 6.17, 9.81], [-12.47, 1.03, 10.55], [-0.0, 2.06, 11.28], [-12.47, 1.03, 12.75], [0.0, 2.06, 13.47], [-0.0, 0.0, 14.2], [0.0, 2.06, 15.66], [-0.0, 0.0, 16.38], [-12.47, 1.03, 17.11], [-0.0, 0.0, 18.56], [-12.47, 1.03, 19.29], [0.0, 2.06, 20.02], [-12.46, 1.04, 21.51], [-0.0, 2.06, 22.19], [-14.25, 6.15, 22.93], [-14.25, 2.0, 24.39], [-14.25, 6.16, 25.03], [-12.41, 1.05, 25.94], [-1.78, 5.14, 6.88], [-1.78, 3.08, 7.68], [-14.25, 4.11, 8.41], [-1.78, 3.08, 9.81], [-0.01, 4.11, 10.55], [-1.78, 5.14, 11.28], [-0.0, 4.11, 12.75], [-1.78, 5.14, 13.47], [-1.78, 3.09, 14.2], [-1.78, 5.14, 15.66], [-1.78, 3.09, 16.38], [-0.0, 4.11, 17.11], [-1.78, 3.09, 18.56], [0.0, 4.11, 19.29], [-1.78, 5.14, 20.02], [-14.25, 4.1, 21.49], [-1.78, 5.14, 22.18], [-1.77, 3.11, 22.99], [-1.77, 5.2, 24.39], [-1.79, 3.09, 25.1], [-0.01, 4.09, 25.85], [-10.27, 1.0, 37.64], [-7.92, 2.54, 37.92], [-8.24, 1.0, 35.39], [-10.64, 2.54, 35.38], [-11.02, 1.0, 33.05], [-8.64, 2.54, 33.05], [-9.04, 1.0, 30.73], [-11.41, 2.54, 30.69], [-11.69, 0.99, 28.37], [-9.25, 2.51, 28.34], [-5.52, 1.0, 37.64], [-3.17, 2.54, 37.92], [-3.49, 1.0, 35.39], [-5.89, 2.54, 35.38], [-6.27, 1.0, 33.05], [-3.89, 2.54, 33.05], [-4.31, 1.0, 30.72], [-6.66, 2.58, 30.69], [-6.88, 0.98, 28.46], [-4.51, 2.53, 28.33], [-0.77, 1.0, 37.64], [-12.66, 2.54, 37.92], [-12.99, 1.0, 35.39], [-1.14, 2.54, 35.38], [-1.52, 1.0, 33.05], [-13.39, 2.54, 33.05], [-13.8, 1.0, 30.73], [-1.91, 2.52, 30.7], [-2.14, 0.99, 28.3], [-14.01, 2.56, 28.32], [-10.27, 4.09, 37.64], [-7.92, 5.63, 37.92], [-8.24, 4.09, 35.39], [-10.64, 5.63, 35.38], [-11.02, 4.09, 33.05], [-8.64, 5.63, 33.05], [-9.06, 4.09, 30.73], [-11.41, 5.64, 30.69], [-11.61, 4.07, 28.38], [-9.25, 5.64, 28.32], [-5.52, 4.09, 37.64], [-3.17, 5.63, 37.92], [-3.49, 4.09, 35.39], [-5.89, 5.63, 35.38], [-6.27, 4.09, 33.05], [-3.89, 5.63, 33.05], [-4.29, 4.09, 30.73], [-6.66, 5.59, 30.7], [-6.92, 4.08, 28.29], [-4.5, 5.62, 28.32], [-0.77, 4.09, 37.64], [-12.66, 5.63, 37.92], [-12.99, 4.09, 35.39], [-1.14, 5.63, 35.38], [-1.52, 4.09, 33.05], [-13.39, 5.63, 33.05], [-13.8, 4.09, 30.72], [-1.91, 5.66, 30.69], [-2.17, 4.07, 28.46], [-14.01, 5.6, 28.34]], "relaxed_positions_A": [[-10.69, 2.06, 6.88], [-10.69, 6.16, 7.68], [-8.9, 1.03, 8.41], [-10.69, 6.17, 9.81], [-8.91, 1.03, 10.55], [-10.69, 2.06, 11.28], [-8.91, 1.03, 12.75], [-10.69, 2.06, 13.47], [-10.69, 0.0, 14.2], [-10.69, 2.06, 15.66], [-10.69, 0.0, 16.38], [-8.91, 1.03, 17.11], [-10.69, 0.0, 18.56], [-8.91, 1.03, 19.29], [-10.69, 2.06, 20.02], [-8.91, 1.02, 21.49], [-10.69, 2.05, 22.22], [-10.68, -0.01, 22.96], [-10.67, 2.05, 24.35], [-10.69, 0.01, 25.11], [-8.89, 1.02, 25.82], [-12.47, 5.14, 6.88], [-12.47, 3.08, 7.68], [-10.69, 4.11, 8.41], [-12.47, 3.08, 9.81], [-10.69, 4.11, 10.55], [-12.47, 5.14, 11.28], [-10.69, 4.11, 12.75], [-12.47, 5.14, 13.47], [-12.47, 3.09, 14.2], [-12.47, 5.14, 15.66], [-12.47, 3.09, 16.38], [-10.69, 4.11, 17.11], [-12.47, 3.09, 18.56], [-10.69, 4.11, 19.29], [-12.47, 5.14, 20.02], [-10.69, 4.11, 21.49], [-12.47, 5.14, 22.22], [-12.48, 3.11, 22.99], [-12.48, 5.2, 24.38], [-12.46, 3.08, 25.12], [-10.72, 4.11, 25.84], [-7.12, 2.06, 6.88], [-7.13, 6.16, 7.68], [-5.34, 1.03, 8.41], [-7.12, 6.17, 9.81], [-5.35, 1.03, 10.55], [-7.12, 2.06, 11.28], [-5.34, 1.03, 12.75], [-7.12, 2.06, 13.47], [-7.12, 0.0, 14.2], [-7.12, 2.06, 15.66], [-7.12, 0.0, 16.38], [-5.34, 1.03, 17.11], [-7.12, 0.0, 18.56], [-5.34, 1.03, 19.29], [-7.12, 2.06, 20.02], [-5.34, 1.02, 21.49], [-7.12, 2.06, 22.21], [-7.13, 0.02, 22.97], [-7.13, 2.1, 24.36], [-7.12, 0.0, 25.12], [-5.36, 1.02, 25.82], [-8.9, 5.14, 6.88], [-8.91, 3.08, 7.68], [-7.12, 4.11, 8.41], [-8.91, 3.08, 9.81], [-7.13, 4.11, 10.55], [-8.91, 5.14, 11.28], [-7.12, 4.11, 12.75], [-8.91, 5.14, 13.47], [-8.91, 3.09, 14.2], [-8.91, 5.14, 15.66], [-8.91, 3.09, 16.38], [-7.12, 4.11, 17.11], [-8.91, 3.09, 18.56], [-7.12, 4.11, 19.29], [-8.91, 5.14, 20.02], [-7.12, 4.12, 21.49], [-8.91, 5.14, 22.22], [-8.91, 3.08, 22.94], [-8.91, 5.11, 24.37], [-8.9, 3.08, 25.07], [-7.12, 4.13, 25.9], [-3.56, 2.06, 6.88], [-3.57, 6.16, 7.68], [-1.78, 1.03, 8.41], [-3.56, 6.17, 9.81], [-1.79, 1.03, 10.55], [-3.56, 2.06, 11.28], [-1.78, 1.03, 12.75], [-3.56, 2.06, 13.47], [-3.56, 0.0, 14.2], [-3.56, 2.06, 15.66], [-3.56, 0.0, 16.38], [-1.78, 1.03, 17.11], [-3.56, 0.0, 18.56], [-1.78, 1.03, 19.29], [-3.56, 2.06, 20.02], [-1.78, 1.04, 21.5], [-3.56, 2.06, 22.22], [-3.57, 6.16, 22.95], [-3.57, 2.05, 24.35], [-3.56, 0.01, 25.09], [-1.83, 1.06, 25.91], [-5.34, 5.14, 6.88], [-5.35, 3.08, 7.68], [-3.56, 4.11, 8.41], [-5.34, 3.08, 9.81], [-3.57, 4.11, 10.55], [-5.34, 5.14, 11.28], [-3.56, 4.11, 12.75], [-5.34, 5.14, 13.47], [-5.34, 3.09, 14.2], [-5.34, 5.14, 15.66], [-5.34, 3.09, 16.38], [-3.56, 4.11, 17.11], [-5.34, 3.09, 18.56], [-3.56, 4.11, 19.29], [-5.34, 5.14, 20.02], [-3.56, 4.11, 21.49], [-5.35, 5.14, 22.22], [-5.34, 3.08, 22.94], [-5.35, 5.12, 24.36], [-5.35, 3.08, 25.08], [-3.54, 4.11, 25.83], [-14.25, 2.06, 6.88], [-0.0, 6.16, 7.68], [-12.47, 1.03, 8.41], [-14.25, 6.17, 9.81], [-12.47, 1.03, 10.55], [-0.0, 2.06, 11.28], [-12.47, 1.03, 12.75], [0.0, 2.06, 13.47], [0.0, 0.0, 14.2], [0.0, 2.06, 15.66], [0.0, 0.0, 16.38], [-12.47, 1.03, 17.11], [0.0, 0.0, 18.56], [-12.47, 1.03, 19.29], [0.0, 2.06, 20.02], [-12.47, 1.04, 21.5], [-0.0, 2.06, 22.22], [-14.25, 6.14, 22.92], [-14.26, 1.98, 24.36], [-14.25, 6.16, 25.07], [-12.43, 1.07, 25.9], [-1.78, 5.14, 6.88], [-1.78, 3.08, 7.68], [-14.25, 4.11, 8.41], [-1.78, 3.08, 9.81], [-0.01, 4.11, 10.55], [-1.78, 5.14, 11.28], [0.0, 4.11, 12.75], [-1.78, 5.14, 13.47], [-1.78, 3.09, 14.2], [-1.78, 5.14, 15.66], [-1.78, 3.09, 16.38], [0.0, 4.11, 17.11], [-1.78, 3.09, 18.56], [0.0, 4.11, 19.29], [-1.78, 5.14, 20.02], [-14.25, 4.09, 21.48], [-1.78, 5.14, 22.22], [-1.77, 3.11, 22.99], [-1.76, 5.2, 24.38], [-1.79, 3.08, 25.13], [0.01, 4.06, 25.79], [-10.08, 1.02, 37.68], [-7.72, 2.56, 37.96], [-8.05, 1.02, 35.43], [-10.45, 2.56, 35.41], [-10.82, 1.02, 33.08], [-8.45, 2.56, 33.08], [-8.92, 1.02, 30.78], [-11.3, 2.55, 30.74], [-11.81, 1.01, 28.39], [-9.39, 2.54, 28.37], [-5.33, 1.02, 37.68], [-2.97, 2.56, 37.96], [-3.3, 1.02, 35.43], [-5.7, 2.56, 35.41], [-6.07, 1.02, 33.08], [-3.7, 2.56, 33.08], [-4.18, 1.02, 30.75], [-6.54, 2.58, 30.74], [-7.03, 1.0, 28.5], [-4.65, 2.56, 28.37], [-0.58, 1.02, 37.68], [-12.47, 2.56, 37.96], [-12.8, 1.02, 35.43], [-0.95, 2.56, 35.41], [-1.32, 1.02, 33.08], [-13.2, 2.56, 33.08], [-13.68, 1.02, 30.77], [-1.8, 2.55, 30.74], [-2.29, 1.02, 28.38], [-14.15, 2.57, 28.37], [-10.08, 4.1, 37.68], [-7.72, 5.65, 37.96], [-8.05, 4.1, 35.43], [-10.45, 5.65, 35.41], [-10.82, 4.1, 33.08], [-8.45, 5.65, 33.08], [-8.93, 4.1, 30.76], [-11.3, 5.66, 30.73], [-11.78, 4.09, 28.45], [-9.4, 5.66, 28.36], [-5.33, 4.1, 37.68], [-2.97, 5.65, 37.96], [-3.3, 4.1, 35.43], [-5.7, 5.65, 35.41], [-6.07, 4.1, 33.08], [-3.7, 5.65, 33.08], [-4.17, 4.1, 30.78], [-6.54, 5.62, 30.74], [-7.06, 4.1, 28.37], [-4.64, 5.64, 28.37], [-0.58, 4.1, 37.68], [-12.47, 5.65, 37.96], [-12.8, 4.1, 35.43], [-0.95, 5.65, 35.41], [-1.32, 4.1, 33.08], [-13.2, 5.65, 33.08], [-13.67, 4.11, 30.76], [-1.79, 5.66, 30.74], [-2.29, 4.09, 28.47], [-14.14, 5.63, 28.37]], "largest_force_eV_per_A": 0.026}, "run_times": ["structure search with the learned potential PET-MAD and D3 (228 atoms): 484 s on 16 vCPUs (AMD EPYC).", "r²SCAN+rVV10 potentials and edges of a bulk crystal in our DFT code (3 atoms): 7 s on 16 vCPUs (Intel Xeon).", "HSE06 band edges of a bulk crystal in our DFT code (3 atoms): 8 s on 16 vCPUs (Intel Xeon).", "r²SCAN+rVV10 relaxation of a slab in our DFT code, 3 runs (60 to 228 atoms): 128 to 3,425 s each on 16 vCPUs (AMD EPYC, Intel Xeon).", "r²SCAN+rVV10 single point of a slab in our DFT code (228 atoms): 674 s on 60 vCPUs (Intel Xeon).", "r²SCAN+rVV10 single point of a slab in our DFT code, 2 runs (60 to 168 atoms): 108 to 218 s each on 16 vCPUs (AMD EPYC, Intel Xeon)."]}